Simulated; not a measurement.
{"material": "P4/nmm LaOCl(001) on P4₂/mnm SnO₂(110)", "family": "junctions of semiconductors and insulators", "design": {"substrate": "SnO2", "film": "LaOCl", "fit": 1}, "method": "One abrupt interface between two stoichiometric slabs in vacuum, at 0 K, with the film strained to the substrate. Indices are on the axes of each space group's standard setting. Each crystal was relaxed beforehand in r²SCAN+rVV10 in VASP. The learned potential PET-MAD ranked its faces and endings, and with D3 chose the arrangement, and but for magnetic metals and some other magnets set the film's thinning and inner displacements and each slab's far face, which DFT holds as they are. r²SCAN+rVV10 in our DFT code (PAW, 480 eV, dipole correction) relaxed up to 6 Å on each side of the interface, and the same atoms of each slab alone, for up to three pairs of endings. The values are those of the pair with the highest work of separation less the cost of its two cuts, which is the potential's less what the bare slabs gain in DFT. Band edges are those of the unstrained bulk crystals in HSE06, plus any spin–orbit shift from r²SCAN in VASP, lined up by the atoms' potentials in each slab's middle, and followed to the interface along any field there.", "check_against_measurements": {"summary": "The valence offsets were compared with published measurements on 103 pairs, whatever face was measured, and the conduction offsets on 40, many of them derived from measured gaps. They were 0.91 and 0.93 eV off (root mean square). Half of the valence offsets were within 0.38 eV, but 19 missed by over 1 eV, and the worst by 3.9 eV. Sorted afterwards, those with a face that is said to be made neutral by a partly filled plane, or with a warning of a field, did no better than predicting no change, and those with a gap of over 6 eV were about 1.2 eV off. The work and the dipole are unchecked. About a fifth of the library was added after this comparison: most of its magnets, ordered alloys and semimetals, every crystal of over 24 atoms, and those with Pr, Nd or a noble gas.", "properties": {"valence offset": {"bar": "missed, with a mean error in a change of 0.92 eV, against a bar of 0.35 and 1.76 for predicting no change", "least_change_taken_as_resolved": "0.95 eV"}, "conduction offset": {"bar": "missed, with a mean error in a change of 0.70 eV, against a bar of 0.35 and 1.42 for predicting no change", "least_change_taken_as_resolved": "0.95 eV"}}}, "warnings": ["Nothing tests how far the two crystals would react in time, or whether this interface could be grown. Other faces, endings or oxygen contents can give very different values."], "substrate": {"formula": "SnO2", "space_group": "P4_2/mnm", "lattice_lengths_A": [4.752, 4.752, 3.205], "face": "(110)", "cells_in_the_ending": 1, "outer_planes_before_relaxing": "O, Sn₂O₂ at 1.3 Å, O at 2.6 Å", "on_the_relaxed_bare_face": "each element's outermost atom lies at a depth of 0.0 Å for O and 1.2 Å for Sn", "hse06_gap_eV": 2.85, "r2scan_rvv10_gap_without_spin_orbit_coupling_eV": 1.75, "spin_orbit_coupling_included": true, "bare_ionisation_energy_eV": 9.12, "bare_electron_affinity_eV": 6.27}, "film": {"formula": "LaOCl", "space_group": "P4/nmm", "lattice_lengths_A": [4.099, 4.099, 6.889], "face": "(001)", "cells_in_the_ending": 1, "outer_planes_before_relaxing": "Cl, La at 1.3 Å, O₂ at 2.5 Å", "on_the_relaxed_bare_face": "each element's outermost atom lies at a depth of 0.0 Å for Cl, 1.4 Å for La and 2.6 Å for O", "note": "The lattice lengths are the unstrained crystal's, and the bare levels the strained film's.", "hse06_gap_eV": 5.6, "r2scan_rvv10_gap_without_spin_orbit_coupling_eV": 4.47, "spin_orbit_coupling_included": true, "bare_ionisation_energy_eV": 8.04, "bare_electron_affinity_eV": 2.44}, "fit": "5 cells of LaOCl(001) on 4 of SnO₂(110), with [2-10] along [1-12], in 86.1 Å² and 234 atoms; the film is strained by +3.7% and −1.1% in the plane and −1.2% along its normal", "values": {"valence_offset_eV": 0.31, "conduction_offset_eV": 3.06, "work_of_separation_J_per_m2": 0.55, "shortest_distance_across_A": 2.63, "interface_dipole_eV": -0.77, "alignment": "staggered (type II), with the lower conduction edge in SnO₂ and the higher valence edge in LaOCl"}, "standard_errors": {}, "definitions": {"valence_offset_eV": "The film's valence edge less the substrate's.", "conduction_offset_eV": "The film's conduction edge less the substrate's.", "work_of_separation_J_per_m2": "The energy to part the interface into two relaxed slabs, with the film still strained.", "shortest_distance_across_A": "The shortest distance between an atom of the substrate and one of the film.", "interface_dipole_eV": "How far joining raises the film's levels against the substrate's, from where a common vacuum level puts them."}, "search": ["the learned potential PET-MAD, with D3's dispersion, relaxed 32 placings, and has a work of separation of 0.61 J/m² for this one", "SnO₂ ends, before relaxing and in one cell of its face, in O, Sn₂O₂ at 1.3 Å, O at 2.6 Å", "LaOCl ends, before relaxing and in one cell of its face, in Cl, La at 1.3 Å, O₂ at 2.5 Å"], "other_endings": [], "bonding": "shortest distance across 2.63 Å (Cl–Sn, the film's atom first); contacts within 1.17 times their covalent radii and 0.7 Å of both atoms' shortest: Cl–Sn 3.5 per nm² at 2.63–2.66 Å, La–O 2.3 per nm² at 2.92–2.93 Å", "structure": {"cell_A": [[6.41, 6.72, 0.0], [-6.41, 6.72, 0.0], [0.0, 0.0, 53.76]], "symbols": "O Sn Sn O O O O Sn Sn O O O O Sn Sn O O O O Sn Sn O O O O Sn Sn O O O O Sn Sn O O O O Sn Sn O O O O Sn Sn O O O O Sn Sn O O O O Sn Sn O O O O Sn Sn O O O O Sn Sn O O O O Sn Sn O O O O Sn Sn O O O O Sn Sn O O O O Sn Sn O O O O Sn Sn O O O O Sn Sn O O O O Sn Sn O O O O Sn Sn O O O O Sn Sn O O O O Sn Sn O O O O Sn Sn O O O O Sn Sn O O O Cl La O O La Cl Cl La O O La Cl Cl La O O La Cl Cl La O O La Cl Cl La O O La Cl Cl La O O La Cl Cl La O O La Cl Cl La O O La Cl Cl La O O La Cl Cl La O O La Cl Cl La O O La Cl Cl La O O La Cl Cl La O O La Cl Cl La O O La Cl Cl La O O La Cl", "substrate_atoms": 144, "positions_from_the_learned_potential_A": [[3.2, 6.72, 7.02], [-3.21, 10.08, 8.46], [4.81, 6.72, 8.19], [-1.6, 8.83, 8.19], [-1.6, 11.32, 8.19], [3.21, 6.72, 9.63], [-3.21, 10.08, 10.45], [-3.2, 6.72, 11.68], [-1.6, 10.08, 11.77], [4.81, 5.4, 11.73], [-1.6, 8.03, 11.73], [3.2, 3.36, 13.03], [-3.2, 6.72, 13.77], [3.2, 3.36, 15.08], [-1.6, 6.72, 15.08], [-1.6, 8.77, 15.08], [-1.6, 11.39, 15.08], [-3.2, 6.72, 16.39], [3.2, 3.36, 17.13], [-3.2, 6.72, 18.44], [-1.6, 10.08, 18.44], [4.81, 5.41, 18.44], [-1.6, 8.03, 18.44], [3.2, 3.36, 19.75], [-3.2, 6.72, 20.49], [3.2, 3.36, 21.79], [-1.6, 6.72, 21.78], [-1.6, 8.77, 21.83], [-1.6, 11.39, 21.81], [-3.22, 6.68, 23.09], [3.2, 3.37, 23.84], [-3.24, 6.74, 25.11], [-1.63, 10.07, 25.18], [4.86, 5.44, 25.1], [-1.63, 7.98, 25.18], [3.21, 3.37, 26.48], [-0.0, 6.72, 7.02], [-0.0, 3.36, 8.46], [1.6, 6.72, 8.19], [1.6, 2.11, 8.19], [1.6, 4.6, 8.19], [0.0, 6.72, 9.63], [-0.0, 3.36, 10.45], [-0.0, 13.44, 11.68], [1.6, 3.36, 11.77], [1.6, 5.4, 11.73], [-4.81, 8.03, 11.73], [0.0, 3.36, 13.03], [0.0, 0.0, 13.77], [0.0, 3.36, 15.08], [-4.81, 6.72, 15.08], [1.6, 2.05, 15.08], [1.6, 4.67, 15.08], [0.0, 0.0, 16.39], [0.0, 3.36, 17.13], [0.0, 0.0, 18.44], [1.6, 3.36, 18.44], [1.6, 5.41, 18.44], [-4.81, 8.03, 18.44], [0.0, 3.36, 19.75], [0.0, 0.0, 20.49], [-0.01, 3.36, 21.81], [-4.79, 6.72, 21.73], [1.6, 2.05, 21.82], [1.6, 4.67, 21.82], [-6.41, 6.72, 23.0], [-0.03, 3.38, 23.89], [0.0, 0.01, 24.94], [1.63, 3.39, 25.18], [1.63, 5.48, 25.2], [-4.85, 8.02, 25.09], [0.14, 3.54, 26.51], [6.41, 6.72, 7.02], [-0.0, 10.08, 8.46], [-4.81, 6.72, 8.19], [1.6, 8.83, 8.19], [1.6, 11.32, 8.19], [0.0, 13.44, 9.63], [-0.0, 10.08, 10.45], [-0.0, 6.72, 11.68], [1.6, 10.08, 11.77], [-4.81, 5.4, 11.73], [1.6, 8.03, 11.73], [-0.0, 10.08, 13.03], [0.0, 6.72, 13.77], [0.0, 10.08, 15.08], [1.6, 6.72, 15.08], [1.6, 8.77, 15.08], [1.6, 11.39, 15.08], [0.0, 6.72, 16.39], [0.0, 10.08, 17.13], [0.0, 6.72, 18.44], [1.6, 10.08, 18.44], [-4.81, 5.41, 18.44], [1.6, 8.03, 18.44], [0.0, 10.08, 19.75], [0.0, 6.72, 20.49], [0.01, 10.08, 21.81], [1.6, 6.72, 21.78], [1.6, 8.77, 21.82], [1.6, 11.39, 21.81], [-0.0, 6.72, 23.12], [0.04, 10.08, 23.89], [-0.0, 6.73, 25.14], [1.58, 10.07, 25.32], [-4.86, 5.47, 25.37], [1.64, 7.98, 25.36], [-0.13, 9.91, 26.51], [-3.21, 6.72, 7.02], [3.2, 10.08, 8.46], [-1.6, 6.72, 8.19], [-1.6, 2.11, 8.19], [-1.6, 4.6, 8.19], [-3.2, 6.72, 9.63], [3.2, 10.08, 10.45], [3.2, 6.72, 11.68], [-1.6, 3.36, 11.77], [-1.6, 5.4, 11.73], [4.81, 8.03, 11.73], [-3.2, 3.36, 13.03], [3.2, 6.72, 13.77], [3.2, 10.08, 15.08], [4.81, 6.72, 15.08], [-1.6, 2.05, 15.08], [-1.6, 4.67, 15.08], [3.2, 6.72, 16.39], [3.2, 10.08, 17.13], [3.2, 6.72, 18.44], [-1.6, 3.36, 18.44], [-1.6, 5.41, 18.44], [4.81, 8.03, 18.44], [3.2, 10.08, 19.75], [3.2, 6.72, 20.49], [-3.2, 3.36, 21.84], [4.79, 6.72, 21.73], [-1.6, 2.05, 21.81], [-1.6, 4.67, 21.81], [3.22, 6.76, 23.09], [-3.2, 3.37, 23.92], [3.24, 6.71, 25.11], [-1.58, 3.38, 25.32], [-1.64, 5.47, 25.37], [4.86, 7.98, 25.37], [3.2, 10.08, 26.53], [-0.01, 0.04, 46.74], [-3.85, 8.1, 45.34], [0.64, 2.05, 44.14], [-4.49, 6.08, 44.16], [-0.01, 0.04, 42.97], [-3.85, 8.1, 41.63], [-0.01, 0.03, 39.84], [-3.85, 8.1, 38.52], [0.63, 2.05, 37.32], [-4.5, 6.08, 37.33], [-0.01, 0.03, 36.14], [-3.85, 8.1, 34.82], [-0.01, 0.03, 33.03], [-3.76, 8.14, 31.62], [0.75, 2.05, 30.49], [-4.47, 6.14, 30.65], [-0.01, 0.03, 29.47], [-3.72, 7.43, 27.75], [-2.57, 5.41, 46.74], [-0.01, 6.76, 45.34], [-1.93, 7.43, 44.14], [-0.64, 4.74, 44.16], [-2.57, 5.41, 42.97], [-0.01, 6.75, 41.63], [-2.57, 5.41, 39.84], [-0.01, 6.75, 38.52], [-1.93, 7.43, 37.32], [-0.65, 4.74, 37.33], [-2.57, 5.41, 36.14], [-0.01, 6.75, 34.82], [-2.57, 5.41, 33.03], [-0.0, 6.75, 31.6], [-1.89, 7.43, 30.38], [-0.59, 4.73, 30.46], [-2.57, 5.33, 29.36], [-0.0, 6.74, 27.81], [-1.29, 9.44, 46.74], [1.27, 10.79, 45.34], [-0.65, 11.46, 44.14], [0.64, 8.77, 44.16], [-1.29, 9.44, 42.97], [1.27, 10.79, 41.63], [-1.29, 9.44, 39.84], [1.27, 10.79, 38.52], [-0.65, 11.46, 37.32], [0.63, 8.77, 37.33], [-1.29, 9.44, 36.14], [1.27, 10.79, 34.82], [-1.29, 9.44, 33.03], [1.22, 10.79, 31.66], [-0.75, 11.46, 30.49], [0.58, 8.77, 30.45], [-1.25, 9.47, 29.05], [1.31, 11.01, 28.47], [2.56, 8.1, 46.74], [-1.29, 2.72, 45.34], [-3.21, 3.4, 44.14], [4.48, 7.43, 44.16], [2.56, 8.1, 42.97], [-1.29, 2.72, 41.63], [2.56, 8.1, 39.84], [-1.29, 2.72, 38.52], [-3.21, 3.39, 37.32], [4.48, 7.43, 37.33], [2.56, 8.1, 36.14], [-1.29, 2.72, 34.82], [2.56, 8.1, 33.03], [-1.23, 2.71, 31.66], [-3.21, 3.39, 30.66], [4.45, 7.37, 30.65], [2.56, 8.18, 29.35], [-1.32, 2.5, 28.49], [1.28, 4.07, 46.74], [3.84, 5.41, 45.34], [1.92, 6.09, 44.14], [3.2, 3.4, 44.16], [1.28, 4.07, 42.97], [3.84, 5.41, 41.63], [1.28, 4.07, 39.84], [3.84, 5.41, 38.52], [1.91, 6.08, 37.32], [3.2, 3.39, 37.33], [1.27, 4.07, 36.14], [3.84, 5.41, 34.82], [1.28, 4.07, 33.03], [3.75, 5.37, 31.62], [1.89, 6.08, 30.38], [3.2, 3.39, 30.19], [1.23, 4.03, 29.05], [3.72, 6.06, 27.75]], "relaxed_positions_A": [[3.2, 6.72, 7.02], [-3.21, 10.08, 8.46], [4.81, 6.72, 8.19], [-1.6, 8.83, 8.19], [-1.6, 11.32, 8.19], [3.21, 6.72, 9.63], [-3.21, 10.08, 10.45], [-3.2, 6.72, 11.68], [-1.6, 10.08, 11.77], [4.81, 5.4, 11.73], [-1.6, 8.03, 11.73], [3.2, 3.36, 13.03], [-3.2, 6.72, 13.77], [3.2, 3.36, 15.08], [-1.6, 6.72, 15.08], [-1.6, 8.77, 15.08], [-1.6, 11.39, 15.08], [-3.2, 6.72, 16.39], [3.2, 3.36, 17.13], [-3.2, 6.72, 18.44], [-1.6, 10.08, 18.44], [4.81, 5.41, 18.44], [-1.6, 8.03, 18.44], [3.2, 3.36, 19.75], [-3.2, 6.72, 20.49], [3.2, 3.36, 21.8], [-1.6, 6.72, 21.8], [-1.6, 8.77, 21.8], [-1.6, 11.39, 21.79], [-3.22, 6.68, 23.1], [3.2, 3.36, 23.83], [-3.24, 6.74, 25.13], [-1.63, 10.06, 25.19], [4.86, 5.43, 25.07], [-1.63, 7.98, 25.14], [3.21, 3.37, 26.47], [-0.0, 6.72, 7.02], [-0.0, 3.36, 8.46], [1.6, 6.72, 8.19], [1.6, 2.11, 8.19], [1.6, 4.6, 8.19], [0.0, 6.72, 9.63], [-0.0, 3.36, 10.45], [-0.0, 13.44, 11.68], [1.6, 3.36, 11.77], [1.6, 5.4, 11.73], [-4.81, 8.03, 11.73], [0.0, 3.36, 13.03], [0.0, 0.0, 13.77], [0.0, 3.36, 15.08], [-4.81, 6.72, 15.08], [1.6, 2.05, 15.08], [1.6, 4.67, 15.08], [0.0, 0.0, 16.39], [0.0, 3.36, 17.13], [0.0, 0.0, 18.44], [1.6, 3.36, 18.44], [1.6, 5.41, 18.44], [-4.81, 8.03, 18.44], [0.0, 3.36, 19.75], [0.0, 0.0, 20.49], [-0.01, 3.36, 21.82], [-4.79, 6.72, 21.74], [1.6, 2.05, 21.79], [1.6, 4.67, 21.8], [-6.41, 6.72, 23.0], [-0.03, 3.37, 23.87], [-0.0, 0.0, 24.95], [1.63, 3.39, 25.19], [1.63, 5.47, 25.15], [-4.86, 8.02, 25.07], [0.13, 3.55, 26.48], [6.41, 6.72, 7.02], [-0.0, 10.08, 8.46], [-4.81, 6.72, 8.19], [1.6, 8.83, 8.19], [1.6, 11.32, 8.19], [0.0, 13.44, 9.63], [-0.0, 10.08, 10.45], [-0.0, 6.72, 11.68], [1.6, 10.08, 11.77], [-4.81, 5.4, 11.73], [1.6, 8.03, 11.73], [0.0, 10.08, 13.03], [0.0, 6.72, 13.77], [0.0, 10.08, 15.08], [1.6, 6.72, 15.08], [1.6, 8.77, 15.08], [1.6, 11.39, 15.08], [0.0, 6.72, 16.39], [0.0, 10.08, 17.13], [0.0, 6.72, 18.44], [1.6, 10.08, 18.44], [-4.81, 5.41, 18.44], [1.6, 8.03, 18.44], [0.0, 10.08, 19.75], [0.0, 6.72, 20.49], [0.01, 10.08, 21.82], [1.6, 6.72, 21.8], [1.6, 8.77, 21.8], [1.6, 11.39, 21.79], [-0.0, 6.72, 23.12], [0.03, 10.08, 23.87], [-0.0, 6.72, 25.16], [1.58, 10.07, 25.32], [-4.86, 5.46, 25.33], [1.64, 7.98, 25.33], [-0.13, 9.89, 26.48], [-3.21, 6.72, 7.02], [3.2, 10.08, 8.46], [-1.6, 6.72, 8.19], [-1.6, 2.11, 8.19], [-1.6, 4.6, 8.19], [-3.2, 6.72, 9.63], [3.2, 10.08, 10.45], [3.2, 6.72, 11.68], [-1.6, 3.36, 11.77], [-1.6, 5.4, 11.73], [4.81, 8.03, 11.73], [-3.2, 3.36, 13.03], [3.2, 6.72, 13.77], [3.2, 10.08, 15.08], [4.81, 6.72, 15.08], [-1.6, 2.05, 15.08], [-1.6, 4.67, 15.08], [3.2, 6.72, 16.39], [3.2, 10.08, 17.13], [3.2, 6.72, 18.44], [-1.6, 3.36, 18.44], [-1.6, 5.41, 18.44], [4.81, 8.03, 18.44], [3.2, 10.08, 19.75], [3.2, 6.72, 20.49], [-3.2, 3.36, 21.85], [4.79, 6.72, 21.74], [-1.6, 2.05, 21.79], [-1.6, 4.67, 21.79], [3.22, 6.76, 23.1], [-3.2, 3.36, 23.91], [3.24, 6.71, 25.13], [-1.58, 3.38, 25.33], [-1.64, 5.47, 25.34], [4.86, 7.98, 25.33], [3.2, 10.07, 26.51], [-0.0, 0.03, 46.74], [-3.85, 8.1, 45.34], [0.64, 2.05, 44.15], [-4.49, 6.08, 44.16], [-0.0, 0.03, 42.97], [-3.85, 8.09, 41.63], [-0.0, 0.03, 39.84], [-3.85, 8.09, 38.52], [0.64, 2.05, 37.33], [-4.49, 6.08, 37.34], [-0.01, 0.03, 36.14], [-3.85, 8.09, 34.82], [-0.0, 0.03, 33.03], [-3.77, 8.13, 31.69], [0.73, 2.04, 30.52], [-4.47, 6.13, 30.67], [-0.0, 0.03, 29.49], [-3.67, 7.36, 27.68], [-2.57, 5.41, 46.74], [-0.0, 6.75, 45.34], [-1.92, 7.42, 44.15], [-0.64, 4.73, 44.16], [-2.57, 5.41, 42.97], [-0.0, 6.75, 41.63], [-2.57, 5.4, 39.84], [-0.01, 6.75, 38.52], [-1.93, 7.42, 37.33], [-0.65, 4.73, 37.34], [-2.57, 5.41, 36.14], [-0.0, 6.75, 34.82], [-2.57, 5.4, 33.03], [-0.0, 6.75, 31.68], [-1.89, 7.43, 30.42], [-0.59, 4.73, 30.52], [-2.57, 5.31, 29.43], [-0.0, 6.73, 27.78], [-1.29, 9.44, 46.74], [1.28, 10.78, 45.34], [-0.64, 11.46, 44.15], [0.64, 8.77, 44.16], [-1.29, 9.44, 42.97], [1.28, 10.78, 41.63], [-1.29, 9.44, 39.84], [1.28, 10.78, 38.52], [-0.65, 11.45, 37.33], [0.64, 8.77, 37.34], [-1.29, 9.44, 36.14], [1.28, 10.78, 34.82], [-1.29, 9.44, 33.03], [1.22, 10.79, 31.75], [-0.74, 11.45, 30.52], [0.58, 8.77, 30.51], [-1.24, 9.46, 29.15], [1.31, 10.99, 28.46], [2.56, 8.09, 46.74], [-1.29, 2.72, 45.34], [-3.21, 3.39, 44.15], [4.49, 7.42, 44.16], [2.56, 8.09, 42.97], [-1.29, 2.72, 41.63], [2.56, 8.09, 39.84], [-1.29, 2.72, 38.52], [-3.21, 3.39, 37.33], [4.48, 7.42, 37.34], [2.56, 8.09, 36.14], [-1.29, 2.72, 34.82], [2.56, 8.09, 33.03], [-1.23, 2.7, 31.75], [-3.21, 3.39, 30.71], [4.46, 7.37, 30.66], [2.56, 8.18, 29.42], [-1.32, 2.52, 28.48], [1.28, 4.06, 46.74], [3.84, 5.41, 45.34], [1.92, 6.08, 44.15], [3.2, 3.39, 44.16], [1.28, 4.06, 42.97], [3.84, 5.41, 41.63], [1.28, 4.06, 39.84], [3.84, 5.41, 38.52], [1.92, 6.08, 37.33], [3.2, 3.39, 37.34], [1.28, 4.06, 36.14], [3.84, 5.41, 34.82], [1.28, 4.06, 33.03], [3.77, 5.37, 31.69], [1.89, 6.07, 30.42], [3.2, 3.39, 30.25], [1.23, 4.04, 29.16], [3.67, 6.12, 27.69]], "largest_force_eV_per_A": 0.067}, "run_times": ["structure search with the learned potential PET-MAD and D3 (234 atoms): 897 s on 16 vCPUs (AMD EPYC).", "r²SCAN+rVV10 potentials and edges of a bulk crystal in our DFT code, 2 runs (6 atoms): 6 s each on 16 vCPUs (AMD EPYC, Intel Xeon).", "HSE06 band edges of a bulk crystal in our DFT code, 2 runs (6 atoms): 5 to 8 s each on 16 vCPUs (AMD EPYC).", "r²SCAN+rVV10 relaxation of a slab in our DFT code, 3 runs (90 to 234 atoms): 104 to 1,135 s each on 16 vCPUs (AMD EPYC).", "r²SCAN+rVV10 single point of a slab in our DFT code, 3 runs (90 to 234 atoms): 34 to 236 s each on 16 vCPUs (AMD EPYC, Intel Xeon)."]}